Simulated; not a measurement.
{"formula": "CdAlBr4", "space_group": "P-1", "property": "band gap", "method": {"name": "HSE06, without phonons or spin–orbit coupling, but for the values that name the coupling", "program": "dft", "known_error": "In our tests on 31 oxides and halides of Zn, Cd, Ga, In, Ge, Sn or Sb, HSE06's gap was nearly always narrower than the measured one, by 0.55 eV on average."}, "notes": ["Coordinates of k are in the reciprocal axes of the conventional cell."], "structure": {"cell": {"a": 6.728, "b": 6.724, "c": 9.755, "alpha": 76.49, "beta": 83.1, "gamma": 59.82}, "sites": [["Cd", "2i", 0.0052, 0.451, 0.1383], ["Al", "2i", 0.3336, 0.7527, 0.2368], ["Br", "2i", 0.0183, 0.7077, 0.3263], ["Br", "2i", 0.3187, 0.05, 0.329], ["Br", "2i", 0.3333, 0.8358, 0.9977], ["Br", "2i", 0.3365, 0.5948, 0.6758]], "relaxed_in": "r²SCAN+rVV10", "starting_structure": "a guess, made by putting other elements into another crystal's structure, and relaxing or resizing it with learned potentials"}, "values": {"band_gap_eV": 3.5, "gap_type": "indirect", "valence_top_at": "zone-boundary point k = (0.5, 0.5, 0)", "conduction_bottom_at": "zone-boundary point k = (0, 0, 0.5)", "least_direct_gap_eV": 3.74, "least_direct_gap_at": "zone-boundary point k = (0, 0, 0.5)", "band_gap_with_spin_orbit_eV": 3.49}, "ground_state": {"method": "r²SCAN+rVV10", "program": "dft", "energy_above_hull_meV_per_atom": 0, "band_gap_eV": 3.04, "magnetic_order": "none"}, "notes_on_the_results": {"notes": ["The gap with spin–orbit coupling is HSE06's, less the 0.01 eV that the coupling takes from the gap in r²SCAN on this structure."]}, "run_times": {"this_property": ["HSE06 single point with band energies (12 atoms, 18 k-points, bands at 7 k-points): 24 s on 16 vCPUs (Intel Xeon).", "r²SCAN single point (12 atoms, 24 k-points): 10 s on 4 vCPUs (Intel Xeon).", "r²SCAN single point (12 atoms, 120 k-points): 10 s on 16 vCPUs (Intel Xeon).", "r²SCAN single point with band energies, 2 runs (12 atoms, 24 k-points): 8 s (bands at 37 k-points) and 11 s (bands at 104 k-points) on 16 vCPUs (Intel Xeon).", "r²SCAN+SOC single point with band energies (12 atoms, 24 k-points, with a search for the band edges over many further k-points): 20 s on 16 vCPUs (Intel Xeon).", "Together these used 20 vCPU-minutes.", "Of these, the runs added for a study of the band edges with spin–orbit coupling (methods run: r²SCAN, r²SCAN+SOC) used 14 vCPU-minutes.", "A calculation may also rest on runs that weren't added for it."]}}